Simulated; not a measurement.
{"property": "segregation of a dopant, solute or vacancy to a planar fault", "host": "GaP", "host_structure": "zinc-blende", "fault": "intrinsic stacking fault on (1 1 1)", "guest": "Tl on a site of Ga, neutral", "series": ["Guests on sites of Ga at the intrinsic stacking fault on (1 1 1) in zinc-blende GaP"], "definition": "A segregation energy is that of the cell with the guest at a site, less that with it at the reference, 12.2 Å from the fault's middle. A negative one means that the fault binds the guest. The record is for this charge alone, which needn't be the stable one.", "method": "r²SCAN in VASP 6.6.1, with plane waves and PAW, in a fixed periodic cell of 192 sites, in which the faults lie 25 Å apart and the guest 13.4 Å from its images. The learned potential PET-MAD, which knows no charge, relaxed 24 starts, with the guest or its neighbours pushed off each site. r²SCAN relaxed every atom, from each ideal site, shaken and without symmetry. It took the PAW files P, Ga and Tl_d, and our own optimiser moved the atoms. Any Bader charges are critic2's, on VASP's grid, and any moments are within the PAW spheres. The plane waves had a cutoff of 350 eV, with Gaussian smearing of 0.01 eV, and energies are taken to zero width. The k-mesh was 2×2×1, shifted off Γ. Each final structure was run with and without spin, unless it had closed shells and a gap of over 0.4 eV, and the lower state kept. HSE06 and PBEsol repeated the main sites as single points on r²SCAN's structures, at 350 and 350 eV. The structures were scaled by 1.001 for PBEsol, which brings the pure host to that functional's own volume. HSE06 began from r²SCAN's spin, at the one k-point (¼, ¼, ¼) and with a coarser grid for the orbitals, and its energies add r²SCAN's change from those to its own mesh and grid. There is no spin–orbit coupling, and no vibration or temperature. Neighbours are listed out to 2.89 Å, or to 1.22 times the nearest one's distance if that is more. The clean fault's and the perfect crystal's values are from smaller cells, with their own meshes and cutoffs.", "known_errors": "No segregation energy has been checked against a measurement. Wider or longer cells moved ten guests' energies by 0.003 eV (3%) on average, and at most by 0.019. A search with about three times the starts, and harder shakes, changed one of 32 cases drawn at random by over 0.01 eV: an interstitial H, by 0.08. None of those guests had a lone pair. Any checks and tests that are quoted were made in another program, our DFT code, on like cells. On 33 cases in semiconductors, the two programs' segregation energies differed on average by 0.005 eV (2%) in r²SCAN and 0.004 (2%) in HSE06, and at most by 0.04 of 1.5 eV.", "segregation_energy_on_the_site_nearest_the_fault's_middle_eV": {"r2SCAN": -0.043, "HSE06": -0.037, "PBEsol": -0.032}, "agreement": "The methods agree on the sign. They span 0.011, or 29% of their mean size.", "sites": [{"height_ang": 0.4, "segregation_energy_eV": {"r2SCAN": -0.043, "HSE06": -0.037, "PBEsol": -0.032}, "r2SCAN": {"without_the_guest": {"stacking": "hexagonal", "neighbours_ang": "3 P at 2.369, 1 P at 2.377"}, "neighbours_ang": "4 P at 2.547", "move_off_the_site_ang": 0.02, "bader_charge_e": 0.5, "gap_on_a_mesh_that_misses_the_band_edges_eV": 2.03}}, {"height_ang": -2.78, "segregation_energy_eV": {"r2SCAN": -0.032, "HSE06": -0.029, "PBEsol": -0.026}, "r2SCAN": {"without_the_guest": {"stacking": "hexagonal", "neighbours_ang": "3 P at 2.369, 1 P at 2.377"}, "neighbours_ang": "3 P at 2.542, 1 P at 2.547", "move_off_the_site_ang": 0.0, "bader_charge_e": 0.5, "gap_on_a_mesh_that_misses_the_band_edges_eV": 2.05}}, {"height_ang": 3.57, "segregation_energy_eV": {"r2SCAN": -0.006}, "r2SCAN": {"without_the_guest": {"stacking": "cubic", "neighbours_ang": "4 P at 2.368"}, "neighbours_ang": "1 P at 2.538, 3 P at 2.544", "move_off_the_site_ang": 0.01, "bader_charge_e": 0.5, "gap_on_a_mesh_that_misses_the_band_edges_eV": 2.03}}, {"height_ang": -5.94, "segregation_energy_eV": {"r2SCAN": 0.004}, "r2SCAN": {"without_the_guest": {"stacking": "cubic", "neighbours_ang": "4 P at 2.367"}, "neighbours_ang": "4 P at 2.539", "move_off_the_site_ang": 0.01, "bader_charge_e": 0.5, "gap_on_a_mesh_that_misses_the_band_edges_eV": 2.05}}, {"height_ang": 9.88, "segregation_energy_eV": {"r2SCAN": 0.0}, "r2SCAN": {"without_the_guest": {"stacking": "cubic", "neighbours_ang": "4 P at 2.367"}, "neighbours_ang": "4 P at 2.540", "move_off_the_site_ang": 0.0, "bader_charge_e": 0.5, "gap_on_a_mesh_that_misses_the_band_edges_eV": 2.06}}, {"height_ang": -12.25, "role": "the reference", "stands_at_eV": 0.0, "r2SCAN": {"without_the_guest": {"stacking": "cubic", "neighbours_ang": "4 P at 2.367"}, "neighbours_ang": "4 P at 2.540", "move_off_the_site_ang": 0.0, "bader_charge_e": 0.5, "gap_on_a_mesh_that_misses_the_band_edges_eV": 2.06}}], "change_in_the_fault's_energy_for_each_percent_of_those_sites_mJ_per_m2": {"about": "It's an estimate for dilute guests spread at random, with no segregation. One part sums the energies on the 4 atomic planes of Ga nearest the fault, and is uncertain by about 0.2, from the reference alone. The other is from the fault's own stress, as each per cent changes the lattice by +0.094%, taken as alike along all axes.", "r2SCAN": -0.2, "its_parts": {"from_the_sites": -1.0, "from_the_lattice": 0.7}}, "relaxation_volume_at_the_reference_from_the_cell's_pressure_r2SCAN_ang3": 11.6, "clean_fault_r2SCAN": {"energy_mJ_per_m2": 45.1, "expansion_along_the_normal_ang": 0.031, "volume_for_each_site_ang3": 20.44}, "perfect_crystal_r2SCAN": {"space_group": "F-43m (216)", "unstrained_cell_to_which_the_indices_refer": {"a_ang": 5.466, "b_ang": 5.466, "c_ang": 5.466, "alpha": 90.0, "beta": 90.0, "gamma": 90.0}, "bulk_modulus_at_fixed_shape_and_sites_GPa": 91, "unstrained_gap_on_its_own_denser_mesh_eV": 1.9}, "structures_r2SCAN": {"about": "The atoms are those nearest the guest, in Å from it, with z along the fault's normal.", "cell_ang": [[11.596, -6.695, 0.0], [0.0, 13.39, 0.0], [0.0, 0.0, 25.28]], "at_a_height_of_0.4_ang": ["Tl 0.000 0.000 0.000", "P 0.001 0.001 2.545", "P -2.073 -1.197 -0.870", "P 2.073 -1.196 -0.870", "P 0.000 2.395 -0.870", "Ga 3.908 -0.006 -0.017", "Ga 1.960 -3.381 -0.017", "Ga -3.908 -0.006 -0.017", "Ga 1.948 3.389 -0.017", "Ga -1.960 -3.382 -0.017", "Ga -1.949 3.388 -0.017", "Ga -1.956 -1.129 3.193", "Ga 1.958 -1.129 3.195", "Ga 0.000 2.261 3.194", "Ga -1.956 -1.128 -3.227", "Ga 1.957 -1.129 -3.227", "Ga 0.000 2.260 -3.227", "P 0.001 0.001 -3.966"], "at_the_reference": ["Tl 0.000 0.000 0.000", "P 2.072 1.196 -0.850", "P 0.000 -2.393 -0.850", "P -2.073 1.196 -0.852", "P -0.001 -0.001 2.542", "Ga 1.956 3.383 -0.003", "Ga 3.908 0.004 -0.003", "Ga 1.951 -3.387 -0.003", "Ga -1.958 3.382 -0.003", "Ga -1.952 -3.386 -0.003", "Ga -3.909 0.004 -0.003", "Ga 0.000 2.257 3.196", "Ga -1.956 -1.129 3.196", "Ga 1.954 -1.129 3.196", "Ga 1.957 1.131 -3.197", "Ga -0.001 -2.260 -3.197", "Ga -1.959 1.131 -3.198"]}, "run_times": ["r²SCAN relaxation of the perfect crystal, in VASP (2 atoms): 101 s on 16 vCPUs (AMD EPYC).", "r²SCAN relaxation of a fault, with single points of it and of the perfect crystal, in VASP (16 atoms): 379 s on 32 vCPUs (AMD EPYC).", "a search of a guest's sites and forms on the learned potential PET-MAD (192 atoms): 135 s on 16 vCPUs (AMD EPYC).", "r²SCAN runs of the wide cell without a guest, in VASP, 2 runs (192 atoms): 527 to 2,044 s each on 32 vCPUs (AMD EPYC).", "r²SCAN relaxation and single point of a guest at one site, in VASP, 6 runs (192 atoms): 1,236 to 2,388 s each on 32 vCPUs (AMD EPYC, Intel Xeon).", "HSE06 single points on r²SCAN's structures, in VASP, 3 runs (192 atoms): 2,101 to 2,203 s each on 32 vCPUs (AMD EPYC, Intel Xeon).", "PBEsol search for the perfect crystal's volume, in VASP (2 atoms): 11 s on 16 vCPUs (AMD EPYC).", "PBEsol single points on r²SCAN's structures, in VASP, 3 runs (192 atoms): 218 to 358 s each on 32 vCPUs (AMD EPYC)."]}